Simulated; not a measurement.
{"series": "The slip by 1/2[1 -1 0] on (1 1 1), between its closer planes in fluorite-type crystals", "what_changes": "the crystal", "about": "These values are gathered from the members' own records, and the series may have further members that aren't given here. A pair of members is compared in the methods that have both. The methods disagree on it if two put it in opposite orders, each by more than any stated margin, and it's otherwise too close to tell if one is within that margin. Signs are counted likewise. A percentage is null where the mean size is within the margin. Agreement between methods doesn't show that they're right.", "quantities": [{"quantity": "the highest energy on the straight path, in mJ/m²", "methods_and_checks": ["r²SCAN relaxed a member in the DFT code, with plane waves and PAW, and any other functional is a single point on that structure, scaled to its own volume but for HSE06 and TASK. The energy of slip hasn't been checked against measurements."], "members": [{"member": "CaF2", "note": "Bonds far from the fault changed by up to 0.11 Å (5%), so the crystal is soft or unstable, and the energy depends on the cell's height.", "r2SCAN": 2424.0, "HSE06": 2264.0, "PBEsol": 2227.0, "LDA": 2583.0}, {"member": "CoSi2", "note": "r²SCAN gave atoms moments of up to 0.37 μB, though the host isn't a magnet. It tends to overstate metals' magnetism.", "r2SCAN": 3176.0, "PBEsol": 3174.0, "RPBE": 2689.0, "LDA": 3275.0}, {"member": "NiSi2", "r2SCAN": 2278.0, "PBEsol": 2332.0, "RPBE": 1924.0, "LDA": 2385.0}, {"member": "PtAl2", "r2SCAN": 2265.0, "PBEsol": 2293.0, "RPBE": 1958.0, "LDA": 2365.0}, {"member": "AuAl2", "r2SCAN": 2106.0, "PBEsol": 2084.0, "RPBE": 1722.0, "LDA": 2168.0}], "agreement": {"margin": 5.0, "all methods": {"on_each_member's_sign": {"agree": 5, "disagree": 0}, "on_each_pair's_order": {"agree": 7, "disagree": 3}}, "PBEsol against r2SCAN": {"on_each_member's_sign": {"agree": 5, "disagree": 0}, "on_each_pair's_order": {"agree": 8, "disagree": 2}, "mean_difference": -27.8, "mean_absolute_difference_as_percent_of_the_mean_size": 2.5, "mean_absolute_difference_in_changes_between_members_as_percent_of_their_mean_size": 24.0}, "LDA against r2SCAN": {"on_each_member's_sign": {"agree": 5, "disagree": 0}, "on_each_pair's_order": {"agree": 10, "disagree": 0}, "mean_difference": 105.0, "mean_absolute_difference_as_percent_of_the_mean_size": 4.3, "mean_absolute_difference_in_changes_between_members_as_percent_of_their_mean_size": 8.8}, "RPBE against r2SCAN": {"on_each_member's_sign": {"agree": 4, "disagree": 0}, "on_each_pair's_order": {"agree": 5, "disagree": 1}, "mean_difference": -383.0, "mean_absolute_difference_as_percent_of_the_mean_size": 15.6, "mean_absolute_difference_in_changes_between_members_as_percent_of_their_mean_size": 17.7}}}]}